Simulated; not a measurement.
{"series": "Wet etching of Si(OH)₃–NH₂ by H₃O⁺ (hydrolysis)", "what_changes": "the number of explicit waters", "about": "These values are gathered from the members' own records, and the series may have further members that aren't given here. A pair of members is compared in the methods that have both. The methods disagree on it if two put it in opposite orders, each by more than any stated margin, and it's otherwise too close to tell if one is within that margin. Signs are counted likewise. A percentage is null where the mean size is within the margin. Agreement between methods doesn't show that they're right.", "quantities": [{"quantity": "the free-energy barrier at 25 °C, in kJ/mol, as the largest rise from the separate reactants, their complex or an intermediate", "methods_and_checks": ["Each cluster is a free molecule, whose name gives the bond that breaks after a dash, or as atoms 1 and 2 of its SMILES, and one step's rate isn't a film's etch rate. The functionals' values are def2-TZVPD single points by PySCF 2.15.1, in SMD water unless another continuum is named, on B3LYP-D4's structures, which a learned potential proposed, and with B3LYP-D4's vibrations. Any CCSD(T) is Psi4 1.11's DLPNO, with MP2's correction to the basis limit and ωB97M-V's solvation. The separate reactants are the cluster alone, and the etchant with its waters, each at 1 mol/L but for water, which is pure. Every method's barrier is along the path whose top is the lowest found by ωB97M-V, though it may start from a minimum beside that path, and every method's highest free energy is on that same path, which needn't be the lowest by the other methods. These calculations missed their check against measurements. ωB97M-V's barriers are 13 kJ/mol (17%) off on average for molecules in water, and order 49 of 53 clearly different pairs rightly, but its differences are about as far off as the measured ones are large. Against films' etch rates it's 27 kJ/mol (30%) off for Si, Ge and their compounds, and 44 (54%) too low for metals' oxides. It orders only 24 of 35 clear pairs of films rightly, and wrongly makes nitride faster than silica in dilute HF, and Ge slower than Si in H₂O₂.", {"for": ["no further water molecules", "1 further water molecule"], "about": "The continuum alone hydrates a small ion too weakly, so with few waters the separate reactants lie too high, by tens of kJ/mol where there are none, and the levels above them are too low. The barrier can still be much higher, with so little water to carry a proton or hydrate the group that leaves."}, "Water's own path also runs in such a bath, so a barrier above water's doesn't mean that this etchant slows the step."], "members": [{"member": "no further water molecules", "note": "Associative.", "ωB97M-V": 69.3, "PBE0-D3(BJ)": 77.5, "r²SCAN-D4": 73.2, "LC-ωPBE-D3(BJ)": 76.9, "CCSD(T)": 73.4, "ωB97M-V in C-PCM": 74.1}, {"member": "1 further water molecule", "note": "Associative.", "ωB97M-V": 36.1, "PBE0-D3(BJ)": 41.2, "r²SCAN-D4": 36.0, "LC-ωPBE-D3(BJ)": 41.0, "CCSD(T)": 39.6, "ωB97M-V in C-PCM": 44.7}, {"member": "2 further water molecules", "note": "Associative.", "ωB97M-V": 32.2, "PBE0-D3(BJ)": 30.2, "r²SCAN-D4": 26.8, "LC-ωPBE-D3(BJ)": 36.6, "CCSD(T)": 37.3, "ωB97M-V in C-PCM": 35.6}, {"member": "3 further water molecules", "note": "Associative.", "ωB97M-V": 29.0, "PBE0-D3(BJ)": 29.0, "r²SCAN-D4": 23.7, "LC-ωPBE-D3(BJ)": 31.0, "CCSD(T)": 32.7, "ωB97M-V in C-PCM": 29.2}, {"member": "4 further water molecules", "note": "Associative.", "ωB97M-V": 28.1, "PBE0-D3(BJ)": 25.0, "r²SCAN-D4": 23.9, "LC-ωPBE-D3(BJ)": 30.3, "CCSD(T)": 33.5, "ωB97M-V in C-PCM": 27.8}, {"member": "6 further water molecules", "note": "Associative.", "ωB97M-V": 24.7, "PBE0-D3(BJ)": 29.4, "r²SCAN-D4": 20.7, "LC-ωPBE-D3(BJ)": 30.5, "ωB97M-V in C-PCM": 25.0}], "agreement": {"margin": 4.0, "all methods": {"on_each_member's_sign": {"agree": 6, "disagree": 0}, "on_each_pair's_order": {"agree": 8, "disagree": 0, "too_close_to_tell": 7}}, "PBE0-D3(BJ) against ωB97M-V": {"on_each_member's_sign": {"agree": 6, "disagree": 0}, "on_each_pair's_order": {"agree": 9, "disagree": 0, "too_close_to_tell": 6}, "mean_difference": 2.15, "mean_absolute_difference_as_percent_of_the_mean_size": 10.5, "mean_absolute_difference_in_changes_between_members_as_percent_of_their_mean_size": 33.0}, "r²SCAN-D4 against ωB97M-V": {"on_each_member's_sign": {"agree": 6, "disagree": 0}, "on_each_pair's_order": {"agree": 9, "disagree": 0, "too_close_to_tell": 6}, "mean_difference": -2.52, "mean_absolute_difference_as_percent_of_the_mean_size": 10.4, "mean_absolute_difference_in_changes_between_members_as_percent_of_their_mean_size": 24.9}, "LC-ωPBE-D3(BJ) against ωB97M-V": {"on_each_member's_sign": {"agree": 6, "disagree": 0}, "on_each_pair's_order": {"agree": 10, "disagree": 0, "too_close_to_tell": 5}, "mean_difference": 4.48, "mean_absolute_difference_as_percent_of_the_mean_size": 12.3, "mean_absolute_difference_in_changes_between_members_as_percent_of_their_mean_size": 15.7}, "ωB97M-V in C-PCM against ωB97M-V": {"on_each_member's_sign": {"agree": 6, "disagree": 0}, "on_each_pair's_order": {"agree": 11, "disagree": 0, "too_close_to_tell": 4}, "mean_difference": 2.83, "mean_absolute_difference_as_percent_of_the_mean_size": 8.0, "mean_absolute_difference_in_changes_between_members_as_percent_of_their_mean_size": 24.5}, "CCSD(T) against ωB97M-V": {"on_each_member's_sign": {"agree": 5, "disagree": 0}, "on_each_pair's_order": {"agree": 6, "disagree": 0, "too_close_to_tell": 4}, "mean_difference": 4.36, "mean_absolute_difference_as_percent_of_the_mean_size": 11.2, "mean_absolute_difference_in_changes_between_members_as_percent_of_their_mean_size": 5.8}}}, {"quantity": "the path's highest free energy above the separate reactants at 25 °C, in kJ/mol", "methods_and_checks": ["Each cluster is a free molecule, whose name gives the bond that breaks after a dash, or as atoms 1 and 2 of its SMILES, and one step's rate isn't a film's etch rate. The functionals' values are def2-TZVPD single points by PySCF 2.15.1, in SMD water unless another continuum is named, on B3LYP-D4's structures, which a learned potential proposed, and with B3LYP-D4's vibrations. Any CCSD(T) is Psi4 1.11's DLPNO, with MP2's correction to the basis limit and ωB97M-V's solvation. The separate reactants are the cluster alone, and the etchant with its waters, each at 1 mol/L but for water, which is pure. Every method's barrier is along the path whose top is the lowest found by ωB97M-V, though it may start from a minimum beside that path, and every method's highest free energy is on that same path, which needn't be the lowest by the other methods. These calculations missed their check against measurements. ωB97M-V's barriers are 13 kJ/mol (17%) off on average for molecules in water, and order 49 of 53 clearly different pairs rightly, but its differences are about as far off as the measured ones are large. Against films' etch rates it's 27 kJ/mol (30%) off for Si, Ge and their compounds, and 44 (54%) too low for metals' oxides. It orders only 24 of 35 clear pairs of films rightly, and wrongly makes nitride faster than silica in dilute HF, and Ge slower than Si in H₂O₂.", {"for": ["no further water molecules", "1 further water molecule"], "about": "The continuum alone hydrates a small ion too weakly, so with few waters the separate reactants lie too high, by tens of kJ/mol where there are none, and the levels above them are too low. The barrier can still be much higher, with so little water to carry a proton or hydrate the group that leaves."}, "Water's own path also runs in such a bath, so a barrier above water's doesn't mean that this etchant slows the step."], "members": [{"member": "no further water molecules", "ωB97M-V": 4.0, "PBE0-D3(BJ)": 3.7, "r²SCAN-D4": 0.7, "LC-ωPBE-D3(BJ)": 6.7, "CCSD(T)": 7.6, "ωB97M-V in C-PCM": -17.3}, {"member": "1 further water molecule", "ωB97M-V": 6.3, "PBE0-D3(BJ)": 9.3, "r²SCAN-D4": 5.8, "LC-ωPBE-D3(BJ)": 11.2, "CCSD(T)": 6.5, "ωB97M-V in C-PCM": 1.5}, {"member": "2 further water molecules", "ωB97M-V": 4.9, "PBE0-D3(BJ)": 5.0, "r²SCAN-D4": -0.7, "LC-ωPBE-D3(BJ)": 9.9, "CCSD(T)": 7.3, "ωB97M-V in C-PCM": -1.2}, {"member": "3 further water molecules", "ωB97M-V": 16.2, "PBE0-D3(BJ)": 14.7, "r²SCAN-D4": 7.6, "LC-ωPBE-D3(BJ)": 21.4, "CCSD(T)": 18.8, "ωB97M-V in C-PCM": 12.4}, {"member": "4 further water molecules", "ωB97M-V": 5.5, "PBE0-D3(BJ)": 4.0, "r²SCAN-D4": -1.9, "LC-ωPBE-D3(BJ)": 8.3, "CCSD(T)": 9.9, "ωB97M-V in C-PCM": 0.6}, {"member": "6 further water molecules", "ωB97M-V": 11.1, "PBE0-D3(BJ)": 12.2, "r²SCAN-D4": 1.5, "LC-ωPBE-D3(BJ)": 20.9, "ωB97M-V in C-PCM": 9.9}], "agreement": {"margin": 4.0, "all methods": {"on_each_member's_sign": {"agree": 1, "disagree": 1, "too_close_to_tell": 4}, "on_each_pair's_order": {"agree": 3, "disagree": 1, "too_close_to_tell": 11}}, "PBE0-D3(BJ) against ωB97M-V": {"on_each_member's_sign": {"agree": 4, "disagree": 0, "too_close_to_tell": 2}, "on_each_pair's_order": {"agree": 7, "disagree": 0, "too_close_to_tell": 8}, "mean_difference": 0.15, "mean_absolute_difference_as_percent_of_the_mean_size": 15.6, "mean_absolute_difference_in_changes_between_members_as_percent_of_their_mean_size": 38.2}, "r²SCAN-D4 against ωB97M-V": {"on_each_member's_sign": {"agree": 2, "disagree": 0, "too_close_to_tell": 4}, "on_each_pair's_order": {"agree": 4, "disagree": 1, "too_close_to_tell": 10}, "mean_difference": -5.83, "mean_absolute_difference_as_percent_of_the_mean_size": 72.9, "mean_absolute_difference_in_changes_between_members_as_percent_of_their_mean_size": 78.6}, "LC-ωPBE-D3(BJ) against ωB97M-V": {"on_each_member's_sign": {"agree": 5, "disagree": 0, "too_close_to_tell": 1}, "on_each_pair's_order": {"agree": 8, "disagree": 0, "too_close_to_tell": 7}, "mean_difference": 5.07, "mean_absolute_difference_as_percent_of_the_mean_size": 63.3, "mean_absolute_difference_in_changes_between_members_as_percent_of_their_mean_size": 53.2}, "ωB97M-V in C-PCM against ωB97M-V": {"on_each_member's_sign": {"agree": 2, "disagree": 0, "too_close_to_tell": 4}, "on_each_pair's_order": {"agree": 8, "disagree": 0, "too_close_to_tell": 7}, "mean_difference": -7.02, "mean_absolute_difference_as_percent_of_the_mean_size": 87.7, "mean_absolute_difference_in_changes_between_members_as_percent_of_their_mean_size": 133.7}, "CCSD(T) against ωB97M-V": {"on_each_member's_sign": {"agree": 4, "disagree": 0, "too_close_to_tell": 1}, "on_each_pair's_order": {"agree": 4, "disagree": 0, "too_close_to_tell": 6}, "mean_difference": 2.64, "mean_absolute_difference_as_percent_of_the_mean_size": 35.8, "mean_absolute_difference_in_changes_between_members_as_percent_of_their_mean_size": 37.2}}}]}